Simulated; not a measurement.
{"material": "F-43m SiGe(110) on Ia-3 Y₂O₃(110)", "family": "junctions of semiconductors and insulators", "design": {"substrate": "Y2O3", "film": "SiGe", "fit": 1}, "method": "One abrupt interface between two stoichiometric slabs in vacuum, at 0 K, with the film strained to the substrate. Indices are on the axes of each space group's standard setting. Each crystal was relaxed beforehand in r²SCAN+rVV10 in VASP. The learned potential PET-MAD ranked its faces and endings, and with D3 chose the arrangement, and but for magnetic metals and some other magnets set the film's thinning and inner displacements and each slab's far face, which DFT holds as they are. r²SCAN+rVV10 in our DFT code (PAW, 480 eV, dipole correction) relaxed up to 6 Å on each side of the interface, and the same atoms of each slab alone, for up to three pairs of endings. The values are those of the pair with the highest work of separation less the cost of its two cuts, which is the potential's less what the bare slabs gain in DFT. Band edges are those of the unstrained bulk crystals in HSE06, plus any spin–orbit shift from r²SCAN in VASP, lined up by the atoms' potentials in each slab's middle, and followed to the interface along any field there.", "check_against_measurements": {"summary": "The valence offsets were compared with published measurements on 103 pairs, whatever face was measured, and the conduction offsets on 40, many of them derived from measured gaps. They were 0.91 and 0.93 eV off (root mean square). Half of the valence offsets were within 0.38 eV, but 19 missed by over 1 eV, and the worst by 3.9 eV. Sorted afterwards, those with a face that is said to be made neutral by a partly filled plane, or with a warning of a field, did no better than predicting no change, and those with a gap of over 6 eV were about 1.2 eV off. The work and the dipole are unchecked. About a fifth of the library was added after this comparison: most of its magnets, ordered alloys and semimetals, every crystal of over 24 atoms, and those with Pr, Nd or a noble gas.", "properties": {"valence offset": {"bar": "missed, with a mean error in a change of 0.92 eV, against a bar of 0.35 and 1.76 for predicting no change", "least_change_taken_as_resolved": "0.95 eV"}, "conduction offset": {"bar": "missed, with a mean error in a change of 0.70 eV, against a bar of 0.35 and 1.42 for predicting no change", "least_change_taken_as_resolved": "0.95 eV"}}}, "known_limit": "Our DFT code often warns that a k-mesh, which is shifted off Γ, lacks the crystal's symmetry. For 107 bulk crystals with that warning, the HSE06 gaps were within 0.1 eV of VASP's. Its effect on the slabs is untested.", "warnings": ["Only those faces of Y₂O₃ that have small cells were tried, so it may have one of lower energy.", "Nothing tests how far the two crystals would react in time, or whether this interface could be grown. Other faces, endings or oxygen contents can give very different values."], "caution": "Some of these results are doubtful; see the notes after them.", "substrate": {"formula": "Y2O3", "space_group": "Ia-3", "lattice_lengths_A": [10.585, 10.585, 10.585], "face": "(110)", "cells_in_the_ending": 1, "outer_planes_before_relaxing": "YO₃, Y₃O₂ at 0.4 Å, O at 0.6 Å, Y₃O₃ at 2.1 Å", "on_the_relaxed_bare_face": "each element's outermost atom lies at a depth of 0.0 Å for O and 0.2 Å for Y", "hse06_gap_eV": 5.68, "r2scan_rvv10_gap_without_spin_orbit_coupling_eV": 4.61, "spin_orbit_coupling_included": true, "bare_ionisation_energy_eV": 6.1, "bare_electron_affinity_eV": 0.42}, "film": {"formula": "SiGe", "space_group": "F-43m", "lattice_lengths_A": [5.53, 5.53, 5.53], "face": "(110)", "cells_in_the_ending": 1, "outer_planes_before_relaxing": "SiGe, SiGe at 2.0 Å", "on_the_relaxed_bare_face": "each element's outermost atom lies at a depth of 0.0 Å for Ge and 0.8 Å for Si", "note": "The lattice lengths are the unstrained crystal's, and the bare levels the strained film's.", "hse06_gap_eV": 1.01, "r2scan_rvv10_gap_without_spin_orbit_coupling_eV": 0.72, "spin_orbit_coupling_included": true, "bare_ionisation_energy_eV": 5.01, "bare_electron_affinity_eV": 4.0}, "fit": "4 cells of SiGe(110) on 1 of Y₂O₃(110), with [1-11] along [1-1-1], in 79.2 Å² and 204 atoms; the film is strained by −4.3% and −4.3% in the plane and +3.1% along its normal", "values": {"valence_offset_eV": 3.66, "conduction_offset_eV": -1.02, "work_of_separation_J_per_m2": 1.87, "shortest_distance_across_A": 1.68, "interface_dipole_eV": 2.57, "alignment": "straddling (type I), with the lower conduction edge in SiGe and the higher valence edge in SiGe"}, "standard_errors": {}, "definitions": {"valence_offset_eV": "The film's valence edge less the substrate's.", "conduction_offset_eV": "The film's conduction edge less the substrate's.", "work_of_separation_J_per_m2": "The energy to part the interface into two relaxed slabs, with the film still strained.", "shortest_distance_across_A": "The shortest distance between an atom of the substrate and one of the film.", "interface_dipole_eV": "How far joining raises the film's levels against the substrate's, from where a common vacuum level puts them."}, "search": ["the learned potential PET-MAD, with D3's dispersion, relaxed 32 placings of 2 pairs of endings, and has a work of separation of 2.00 J/m² for this one", "Y₂O₃ ends, before relaxing and in one cell of its face, in YO₃, Y₃O₂ at 0.4 Å, O at 0.6 Å, Y₃O₃ at 2.1 Å", "SiGe ends, before relaxing and in one cell of its face, in SiGe, SiGe at 2.0 Å", "the far face of SiGe, away from the interface, is capped with hydrogen, which the count of atoms includes"], "other_endings": ["in the same DFT with Y₂O₃ ending in Y₃O₃, YO₃ at 0.4 Å, YO₃ at 1.9 Å, Y₃O₂ at 2.2 Å, which ranks 0.07 J/m² behind: valence offset +4.46 eV, conduction offset −0.21 eV, dipole +3.55 eV and work of separation 1.80 J/m², with a bare ionisation energy of 5.92 eV for Y₂O₃ and Si–O nearest across (its joined cell's furthest atom, of O, moved 1.13 Å; less sure, for states deep in a bare slab's gap)"], "bonding": "shortest distance across 1.68 Å (Si–O, the film's atom first); contacts within 1.17 times their covalent radii and 0.7 Å of both atoms' shortest: Si–O 3.8 per nm² at 1.68–1.71 Å, Ge–Y 5.0 per nm² at 2.91–3.07 Å, Si–Y 2.5 per nm² at 3.13 Å", "structure": {"cell_A": [[9.167, 0.0, 0.0], [-3.056, 8.643, 0.0], [0.0, 0.0, 56.0]], "symbols": "Y O O O Y Y O O O Y O Y O O Y Y O O Y O Y O O O Y Y O O O Y O Y O O Y Y O O Y O Y O O O Y Y O O O Y O Y O O Y Y O O Y O Y O O O Y Y O O O Y O Y O O Y Y O O Y O Y O O O Y Y O O O Y O Y O O Y Y O O Y O Ge Si Ge Si Ge Si Ge Si Ge Si Ge Si Ge Si Ge Si Ge Si Ge Si Ge Si Ge Si H H Ge Si Ge Si Ge Si Ge Si Ge Si Ge Si Ge Si Ge Si Ge Si Ge Si Ge Si Ge Si H H Ge Si Ge Si Ge Si Ge Si Ge Si Ge Si Ge Si Ge Si Ge Si Ge Si Ge Si Ge Si H H Ge Si Ge Si Ge Si Ge Si Ge Si Ge Si Ge Si Ge Si Ge Si Ge Si Ge Si Ge Si H H", "substrate_atoms": 100, "positions_from_the_learned_potential_A": [[1.74, 5.12, 6.82], [5.42, 8.01, 6.79], [5.15, 0.82, 6.78], [3.93, 5.14, 6.86], [4.38, 2.93, 7.03], [-1.75, 7.26, 7.04], [6.49, 3.27, 7.17], [2.05, 3.07, 7.11], [-0.43, 5.52, 6.99], [7.31, 1.18, 7.2], [-0.76, 8.55, 8.4], [4.39, 6.61, 8.4], [2.04, 6.4, 8.53], [-0.49, 2.27, 8.69], [-1.5, 4.28, 8.65], [1.5, 8.62, 8.72], [6.6, 6.33, 8.81], [4.02, 2.17, 9.05], [1.69, 2.01, 9.01], [6.79, 0.09, 9.06], [-1.33, 7.4, 10.42], [6.59, 3.25, 10.47], [4.07, 5.61, 10.45], [-0.47, 5.26, 10.55], [1.73, 5.68, 10.65], [7.82, 1.37, 10.63], [2.05, 3.47, 10.72], [0.84, 7.84, 10.79], [0.85, 0.79, 10.81], [4.4, 3.39, 10.87], [3.92, 8.64, 12.18], [7.44, 4.46, 12.26], [-2.33, 6.71, 12.26], [3.78, 1.84, 12.42], [4.58, 6.48, 12.5], [1.53, 2.16, 12.5], [-0.73, 2.48, 12.58], [2.33, 6.25, 12.74], [1.73, 8.5, 12.74], [5.25, 4.33, 12.82], [7.84, 0.94, 14.13], [2.19, 3.52, 14.21], [-0.86, 5.12, 14.22], [0.99, 0.85, 14.29], [-1.73, 7.28, 14.37], [4.38, 2.96, 14.37], [0.47, 7.7, 14.45], [5.12, 7.38, 14.53], [5.64, 1.08, 14.53], [1.33, 5.54, 14.61], [5.38, 4.23, 15.92], [1.33, 2.3, 16.0], [8.17, 2.12, 16.0], [2.58, 6.62, 16.16], [4.58, 0.0, 16.24], [-1.53, 4.32, 16.24], [3.53, 2.02, 16.32], [-2.06, 6.52, 16.48], [4.78, 6.34, 16.49], [0.73, 4.41, 16.56], [4.78, 3.1, 17.87], [0.47, 7.56, 17.95], [0.99, 1.27, 17.96], [5.64, 0.94, 18.03], [7.84, 1.36, 18.11], [1.73, 5.68, 18.11], [5.12, 7.79, 18.2], [6.97, 3.52, 18.27], [3.92, 5.13, 18.28], [-1.73, 7.7, 18.36], [0.83, 4.3, 19.67], [4.39, 0.14, 19.75], [3.81, 2.4, 19.79], [6.84, 6.18, 19.93], [1.53, 2.15, 19.99], [4.6, 6.48, 19.98], [2.36, 6.81, 20.02], [8.41, 1.89, 20.22], [-1.35, 4.19, 20.22], [-0.87, 8.63, 20.27], [1.75, 5.28, 21.58], [5.27, 7.78, 21.84], [5.24, 0.85, 21.79], [4.12, 5.16, 21.76], [4.4, 2.97, 21.89], [-1.69, 7.35, 21.88], [6.59, 3.43, 21.99], [2.16, 3.1, 22.0], [-0.48, 5.47, 22.03], [7.45, 1.2, 22.09], [2.36, 0.16, 23.11], [4.31, 6.55, 23.5], [2.21, 6.69, 23.09], [-0.37, 2.36, 23.23], [-1.31, 4.25, 23.66], [1.4, 8.54, 23.69], [6.61, 6.22, 24.24], [3.96, 2.13, 24.26], [1.64, 2.05, 23.87], [6.75, 0.01, 24.3], [3.36, 1.47, 48.03], [1.03, 1.42, 48.04], [0.31, 6.88, 46.02], [4.09, 2.5, 46.02], [3.36, 1.47, 44.01], [1.03, 7.91, 44.01], [0.3, 6.88, 42.0], [4.09, 2.5, 42.0], [3.36, 1.48, 39.98], [1.03, 7.9, 39.98], [6.42, 2.56, 37.97], [4.09, 2.5, 37.96], [3.36, 1.48, 35.95], [1.03, 7.9, 35.95], [0.3, 6.88, 33.93], [4.09, 2.5, 33.93], [3.36, 1.48, 31.91], [1.03, 7.9, 31.91], [0.3, 6.89, 29.9], [4.07, 2.48, 29.85], [3.4, 1.49, 27.77], [0.98, 7.86, 27.84], [0.32, 6.8, 25.84], [4.29, 2.74, 25.8], [3.91, 2.26, 49.22], [0.48, 0.64, 49.18], [3.36, 7.95, 48.03], [1.03, 7.9, 48.04], [3.37, 4.72, 46.02], [7.14, 0.34, 46.02], [3.36, 7.96, 44.01], [4.09, 5.75, 44.01], [3.36, 4.72, 42.0], [7.14, 0.34, 42.0], [3.36, 7.96, 39.98], [4.09, 5.74, 39.98], [0.3, 0.4, 37.97], [7.14, 0.34, 37.96], [3.36, 7.96, 35.95], [4.09, 5.74, 35.95], [3.36, 4.72, 33.93], [7.14, 0.34, 33.93], [3.36, 7.96, 31.91], [4.09, 5.74, 31.91], [3.38, 4.72, 29.9], [7.12, 0.31, 29.85], [3.33, 7.98, 27.79], [4.05, 5.74, 27.85], [3.36, 4.88, 25.79], [7.22, 0.56, 25.82], [6.97, 0.1, 49.22], [0.48, 7.13, 49.18], [0.3, 3.63, 48.03], [7.14, 3.58, 48.04], [0.31, 0.4, 46.02], [1.03, 4.66, 46.02], [0.31, 3.64, 44.01], [1.03, 1.42, 44.01], [0.3, 0.4, 42.0], [1.03, 4.66, 42.0], [0.3, 3.64, 39.98], [1.03, 1.42, 39.98], [3.36, 4.72, 37.97], [1.03, 4.66, 37.96], [0.3, 3.64, 35.95], [1.03, 1.42, 35.95], [0.3, 0.4, 33.93], [1.03, 4.66, 33.93], [0.3, 3.64, 31.91], [1.03, 1.42, 31.91], [0.3, 0.38, 29.93], [1.05, 4.67, 29.91], [0.34, 3.63, 27.92], [1.05, 1.39, 27.93], [0.36, 0.42, 25.95], [1.0, 4.53, 25.82], [0.86, 4.42, 49.22], [6.59, 2.8, 49.18], [6.41, 5.79, 48.03], [4.09, 5.74, 48.04], [6.42, 2.56, 46.02], [-2.03, 6.82, 46.02], [6.42, 5.8, 44.01], [7.14, 3.58, 44.01], [6.42, 2.56, 42.0], [-2.02, 6.82, 42.0], [6.42, 5.8, 39.98], [7.14, 3.58, 39.98], [0.3, 6.88, 37.97], [-2.02, 6.82, 37.96], [6.42, 5.8, 35.95], [7.14, 3.58, 35.95], [6.42, 2.56, 33.93], [-2.02, 6.82, 33.93], [6.42, 5.8, 31.91], [7.14, 3.58, 31.91], [6.4, 2.53, 29.93], [-2.04, 6.8, 29.86], [6.39, 5.8, 27.82], [7.17, 3.6, 27.98], [6.6, 2.8, 25.9], [-2.02, 6.85, 25.73], [-2.2, 6.58, 49.22], [3.53, 4.97, 49.18]], "relaxed_positions_A": [[1.74, 5.12, 6.82], [5.42, 8.01, 6.79], [5.15, 0.82, 6.78], [3.93, 5.14, 6.86], [4.38, 2.93, 7.03], [-1.75, 7.26, 7.04], [6.49, 3.27, 7.17], [2.05, 3.07, 7.11], [-0.43, 5.52, 6.99], [7.31, 1.18, 7.2], [-0.76, 8.55, 8.4], [4.39, 6.61, 8.4], [2.04, 6.4, 8.53], [-0.49, 2.27, 8.69], [-1.5, 4.28, 8.65], [1.5, 8.62, 8.72], [6.6, 6.33, 8.81], [4.02, 2.17, 9.05], [1.69, 2.01, 9.01], [6.79, 0.09, 9.06], [-1.33, 7.4, 10.42], [6.59, 3.25, 10.47], [4.07, 5.61, 10.45], [-0.47, 5.26, 10.55], [1.73, 5.68, 10.65], [7.82, 1.37, 10.63], [2.05, 3.47, 10.72], [0.84, 7.84, 10.79], [0.85, 0.79, 10.81], [4.4, 3.39, 10.87], [3.92, 8.64, 12.18], [7.44, 4.46, 12.26], [-2.33, 6.71, 12.26], [3.78, 1.84, 12.42], [4.58, 6.48, 12.5], [1.53, 2.16, 12.5], [-0.73, 2.48, 12.58], [2.33, 6.25, 12.74], [1.73, 8.5, 12.74], [5.25, 4.33, 12.82], [7.84, 0.94, 14.13], [2.19, 3.52, 14.21], [-0.86, 5.12, 14.22], [0.99, 0.85, 14.29], [-1.73, 7.28, 14.37], [4.38, 2.96, 14.37], [0.47, 7.7, 14.45], [5.12, 7.38, 14.53], [5.64, 1.08, 14.53], [1.33, 5.54, 14.61], [5.38, 4.23, 15.92], [1.33, 2.3, 16.0], [8.17, 2.12, 16.0], [2.58, 6.62, 16.16], [4.58, 0.0, 16.24], [-1.53, 4.32, 16.24], [3.53, 2.02, 16.32], [-2.06, 6.52, 16.48], [4.78, 6.34, 16.49], [0.73, 4.41, 16.56], [4.78, 3.1, 17.87], [0.47, 7.56, 17.95], [0.99, 1.27, 17.96], [5.64, 0.94, 18.03], [7.84, 1.36, 18.11], [1.73, 5.68, 18.11], [5.12, 7.79, 18.2], [6.97, 3.52, 18.27], [3.92, 5.13, 18.28], [-1.73, 7.7, 18.36], [0.85, 4.29, 19.66], [4.39, 0.14, 19.76], [3.8, 2.4, 19.78], [6.84, 6.17, 19.91], [1.53, 2.14, 20.01], [4.59, 6.48, 19.98], [2.35, 6.81, 20.02], [8.4, 1.89, 20.21], [-1.34, 4.18, 20.22], [-0.87, 8.62, 20.27], [1.76, 5.26, 21.58], [5.25, 7.79, 21.8], [5.2, 0.85, 21.77], [4.11, 5.15, 21.74], [4.4, 2.97, 21.91], [-1.71, 7.32, 21.88], [6.6, 3.42, 21.98], [2.14, 3.06, 22.02], [-0.46, 5.45, 22.0], [7.42, 1.2, 22.08], [2.32, 0.11, 23.15], [4.3, 6.57, 23.48], [2.2, 6.7, 23.06], [-0.38, 2.31, 23.25], [-1.28, 4.23, 23.65], [1.37, 8.53, 23.68], [6.64, 6.26, 24.12], [3.94, 2.11, 24.24], [1.62, 2.02, 23.89], [6.72, 0.02, 24.26], [3.41, 1.54, 47.97], [1.09, 1.5, 47.98], [0.37, 6.95, 45.97], [4.14, 2.57, 45.97], [3.42, 1.55, 43.95], [1.09, 7.98, 43.96], [0.36, 6.95, 41.94], [4.14, 2.58, 41.94], [3.42, 1.55, 39.93], [1.09, 7.98, 39.93], [6.47, 2.63, 37.91], [4.14, 2.58, 37.91], [3.42, 1.55, 35.89], [1.09, 7.98, 35.89], [0.36, 6.95, 33.88], [4.14, 2.58, 33.88], [3.42, 1.55, 31.86], [1.09, 7.98, 31.86], [0.36, 6.93, 29.88], [4.12, 2.54, 29.78], [3.42, 1.51, 27.7], [0.99, 7.89, 27.8], [0.34, 6.73, 25.84], [4.28, 2.75, 25.78], [3.97, 2.33, 49.17], [0.53, 0.72, 49.13], [3.41, 8.03, 47.97], [1.09, 7.98, 47.98], [3.42, 4.79, 45.97], [7.2, 0.41, 45.97], [3.42, 8.03, 43.95], [4.15, 5.82, 43.96], [3.42, 4.79, 41.94], [7.2, 0.42, 41.94], [3.42, 8.03, 39.93], [4.14, 5.82, 39.93], [0.36, 0.47, 37.91], [7.2, 0.42, 37.91], [3.42, 8.03, 35.89], [4.14, 5.82, 35.89], [3.42, 4.79, 33.88], [7.2, 0.42, 33.88], [3.42, 8.03, 31.86], [4.14, 5.82, 31.86], [3.44, 4.78, 29.85], [7.16, 0.41, 29.8], [3.36, 8.03, 27.76], [4.09, 5.81, 27.79], [3.41, 4.9, 25.74], [7.16, 0.61, 25.78], [7.02, 0.17, 49.17], [0.53, 7.2, 49.13], [0.36, 3.71, 47.97], [7.2, 3.66, 47.98], [0.37, 0.47, 45.97], [1.09, 4.73, 45.97], [0.36, 3.71, 43.95], [1.09, 1.5, 43.96], [0.36, 0.47, 41.94], [1.09, 4.74, 41.94], [0.36, 3.71, 39.93], [1.09, 1.5, 39.93], [3.42, 4.79, 37.91], [1.09, 4.74, 37.91], [0.36, 3.71, 35.89], [1.09, 1.5, 35.89], [0.36, 0.47, 33.88], [1.09, 4.74, 33.88], [0.36, 3.71, 31.86], [1.09, 1.5, 31.86], [0.32, 0.43, 29.92], [1.11, 4.73, 29.85], [0.39, 3.69, 27.86], [1.09, 1.45, 27.94], [0.26, 0.33, 26.07], [1.06, 4.5, 25.72], [0.91, 4.49, 49.17], [6.65, 2.88, 49.13], [6.47, 5.87, 47.97], [4.14, 5.82, 47.98], [6.48, 2.63, 45.97], [-1.97, 6.89, 45.97], [6.47, 5.87, 43.95], [7.2, 3.66, 43.96], [6.47, 2.63, 41.94], [-1.97, 6.9, 41.94], [6.47, 5.87, 39.93], [7.2, 3.66, 39.93], [0.36, 6.95, 37.91], [-1.97, 6.9, 37.91], [6.47, 5.87, 35.89], [7.2, 3.66, 35.89], [6.47, 2.63, 33.88], [-1.97, 6.9, 33.88], [6.47, 5.87, 31.86], [7.2, 3.66, 31.86], [6.44, 2.63, 29.88], [-1.98, 6.89, 29.82], [6.44, 5.89, 27.79], [7.23, 3.68, 27.92], [6.58, 2.85, 25.85], [-1.97, 6.88, 25.59], [-2.14, 6.65, 49.17], [3.59, 5.04, 49.13]], "largest_force_eV_per_A": 0.047}, "notes_on_the_results": {"warnings": ["Alone, the slab of SiGe has states deep in its gap, as a face that isn't fully reconstructed does. Its bare levels, the dipole and the work may therefore be far from a real surface's, and so may the line-up where the crystals hardly bond.", "The joined cell has next to no gap in r²SCAN, so the offsets depend on how the states there are filled."]}, "run_times": ["structure search with the learned potential PET-MAD and D3 (204 atoms): 512 s on 16 vCPUs (AMD EPYC).", "r²SCAN+rVV10 potentials and edges of a bulk crystal in our DFT code, 2 runs (2 to 40 atoms): 3 to 9 s each on 16 vCPUs (AMD EPYC).", "HSE06 band edges of a bulk crystal in our DFT code (40 atoms): 12 s on 60 vCPUs (AMD EPYC).", "HSE06 band edges of a bulk crystal in our DFT code (2 atoms): 4 s on 16 vCPUs (AMD EPYC).", "r²SCAN+rVV10 relaxation of a slab in our DFT code, 5 runs (100 to 204 atoms): 79 to 799 s each on 16 vCPUs (AMD EPYC, Intel Xeon).", "r²SCAN+rVV10 single point of a slab in our DFT code, 2 runs (204 atoms): 162 to 460 s each on 60 vCPUs (AMD EPYC, Intel Xeon).", "r²SCAN+rVV10 single point of a slab in our DFT code, 3 runs (100 to 104 atoms): 71 to 175 s each on 16 vCPUs (AMD EPYC)."]}